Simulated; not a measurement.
{"material": "P6₃/mmc MnAs(10-10) on P4₂/mnm MgF₂(100)", "family": "metals on semiconductors and insulators", "design": {"substrate": "MgF2", "film": "MnAs", "fit": 1}, "method": "One abrupt interface between two stoichiometric slabs in vacuum, at 0 K, with the film strained to the substrate. Indices are on the axes of each space group's standard setting. Each crystal was relaxed beforehand in r²SCAN+rVV10 in VASP. The learned potential PET-MAD ranked its faces and endings, and with D3 chose the arrangement, and but for magnetic metals and some other magnets set the film's thinning and inner displacements and each slab's far face, which DFT holds as they are. r²SCAN+rVV10 in our DFT code (PAW, 480 eV, dipole correction) relaxed up to 6 Å on each side of the interface, and the same atoms of each slab alone, for up to three pairs of endings. The values are those of the pair with the highest work of separation less the cost of its two cuts, which is the potential's less what the bare slabs gain in DFT. Band edges are those of the unstrained bulk crystals in HSE06, plus any spin–orbit shift from r²SCAN in VASP, lined up by the atoms' potentials in each slab's middle, and followed to the interface along any field there.", "check_against_measurements": {"summary": "The barriers were compared with published measurements on 249 pairs, whatever face was measured and with a pair's two barriers related by its measured gap, and were 0.45 eV off for electrons and 0.53 for holes (root mean square), with the largest misses on wide gaps. Their differences between two substrates under one metal beat predicting none, though for electrons only narrowly without the gaps of over 5 eV, but those between two metals on one substrate didn't: they were 0.44 eV off against 0.38, though 70% of those measured at 0.2 eV or more had the right sign. The works were compared with those of 62 pairs, mostly from liquid drops on ceramics or glass and then raised by 28% (the median by which the solid metals' calculated surface energies exceed their liquids' measured surface tensions), and were 0.76 J/m² too high on average, most of all on nitrides, SiC and diamond, and their differences were worse than predicting none (1.04 against 0.54 J/m²). The dipole is unchecked. Where two metals' barriers were calculated to differ by 0.65 eV or more, the measured difference was typically a third of that, so a ranking of metals is the calculation's, and may not hold in real contacts. The 25 electron barriers that were calculated at 0.6 eV or less, with 1.5 eV or more for holes, were 0.5 eV too low on average. About a fifth of the library was added after this comparison: most of its magnets, ordered alloys and semimetals, every crystal of over 24 atoms, and those with Pr, Nd or a noble gas. Eleven electron barriers with those metals, seven of them Cr's, were then 0.77 eV off, or 0.43 without Cr on BN, which was 2.2 eV too low. Three more were stopped unfinished.", "properties": {"electron barrier": {"bar": "missed, with an error in a change of substrate of 0.63 eV, against a bar of 0.40 and 1.31 for predicting no change", "least_change_taken_as_resolved": "0.65 eV"}, "hole barrier": {"bar": "missed, with an error in a change of substrate of 0.80 eV, against a bar of 0.40 and 1.71 for predicting no change", "least_change_taken_as_resolved": "0.8 eV"}}, "failed": {"a barrier's change between two metals on one substrate": "an error of 0.44 eV, against a bar of 0.40 and 0.38 for predicting no change", "work of separation": "an error in a change of 1.04 J/m², against a bar of 0.45 and 0.54 for predicting no change"}}, "known_limit": "Against measurements of liquid metals on crystals with a gap, this method's works of separation did worse than predicting no change. They are those of ideal, clean faces, and can be many times the measured ones, above all on diamond, SiC and nitrides.", "warnings": ["r²SCAN often makes a magnetic metal's moments too large, as it may MnAs's.", "Nothing tests how far the two crystals would react in time, or whether this interface could be grown. Other faces, endings or oxygen contents can give very different values."], "substrate": {"formula": "MgF2", "space_group": "P4_2/mnm", "lattice_lengths_A": [4.586, 4.586, 3.027], "face": "(100)", "cells_in_the_ending": 1, "outer_planes_before_relaxing": "F, Mg at 0.9 Å, F at 1.8 Å, F at 2.3 Å", "on_the_relaxed_bare_face": "each element's outermost atom lies at a depth of 0.0 Å for F and 1.0 Å for Mg", "hse06_gap_eV": 9.63, "r2scan_rvv10_gap_without_spin_orbit_coupling_eV": 8.14, "spin_orbit_coupling_included": false, "bare_ionisation_energy_eV": 11.62, "bare_electron_affinity_eV": 1.98}, "film": {"formula": "MnAs", "space_group": "P6_3/mmc", "lattice_lengths_A": [3.736, 3.736, 5.686], "face": "(10-10)", "cells_in_the_ending": 1, "outer_planes_before_relaxing": "As, Mn₂ at 1.1 Å, As at 2.2 Å", "on_the_relaxed_bare_face": "each element's outermost atom lies at a depth of 0.0 Å for As and 1.1 Å for Mn", "note": "The lattice lengths are the unstrained crystal's, and the bare levels the strained film's.", "bare_work_function_eV": 4.93}, "fit": "2 cells of MnAs(10-10) on 3 of MgF₂(100), with [0001] along [01-1], in 41.6 Å² and 104 atoms; the film is strained by +3.2% and −5.0% in the plane and +1.0% along its normal", "values": {"electron_barrier_eV": 3.11, "hole_barrier_eV": 6.52, "work_of_separation_J_per_m2": 0.17, "shortest_distance_across_A": 2.77, "interface_dipole_eV": -0.16}, "standard_errors": {}, "definitions": {"electron_barrier_eV": "The substrate's conduction edge less the Fermi level.", "hole_barrier_eV": "The Fermi level less the substrate's valence edge.", "work_of_separation_J_per_m2": "The energy to part the interface into two relaxed slabs, with the film still strained.", "shortest_distance_across_A": "The shortest distance between an atom of the substrate and one of the film.", "interface_dipole_eV": "How far joining raises the film's levels against the substrate's, from where a common vacuum level puts them."}, "search": ["the learned potential PET-MAD, with D3's dispersion, relaxed 32 placings, and has a work of separation of 0.31 J/m² for this one", "MgF₂ ends, before relaxing and in one cell of its face, in F, Mg at 0.9 Å, F at 1.8 Å, F at 2.3 Å", "MnAs ends, before relaxing and in one cell of its face, in As, Mn₂ at 1.1 Å, As at 2.2 Å", "the potential has no spin, and was given V in place of Mn", "in the search, magnetic MnAs kept its bulk's structure throughout"], "other_endings": [], "bonding": "shortest distance across 2.77 Å (As–F, the film's atom first); contacts within 1.17 times their covalent radii and 0.7 Å of both atoms' shortest: none", "magnetism": ["bulk MnAs is ferromagnetic, with 3.8 µB on Mn and 3.6 µB for each formula unit, which came lowest from 6 collinear starts in VASP's r²SCAN before it was relaxed, by 61 meV for each magnetic atom; longer and non-collinear orders weren't tried, and the real crystal's may differ", "in our DFT code's spheres, which differ from VASP's, its magnetic atoms nearest the interface have 3.7 µB on Mn, against 3.7 µB on Mn at the bare face; inside the slab they have 3.6 µB on Mn", "with spins started as in the bulk, the joined cell has 58.1 µB, and its parts 58.1"], "moments_of_the_structures_atoms_bohr_magnetons": [0.0, 0.0, -0.0, -0.0, 0.0, -0.0, -0.0, -0.0, -0.0, 0.0, 0.0, -0.0, -0.0, -0.0, -0.0, -0.0, -0.0, -0.0, -0.0, -0.0, 0.0, -0.0, 0.0, -0.0, 0.0, 0.0, 0.0, -0.0, 0.0, -0.0, -0.0, -0.0, 0.0, -0.0, 0.0, -0.0, -0.0, 0.0, -0.0, -0.0, -0.0, -0.0, -0.0, -0.0, -0.0, -0.0, 0.0, 0.0, 0.0, 0.0, -0.0, 0.0, 0.0, -0.0, 0.0, -0.0, -0.0, -0.0, 0.0, -0.0, -0.0, 0.0, -0.0, -0.0, -0.0, -0.0, -0.0, 0.0, -0.0, -0.0, -0.0, -0.01, -0.24, 3.78, 3.78, -0.17, -0.17, 3.59, 3.59, -0.16, -0.16, 3.57, 3.57, -0.16, -0.16, 3.71, 3.69, -0.2, -0.24, 3.78, 3.78, -0.16, -0.17, 3.59, 3.59, -0.16, -0.16, 3.57, 3.58, -0.16, -0.16, 3.71, 3.72, -0.23], "structure": {"cell_A": [[3.027, 4.586, 0.0], [-6.053, 4.586, 0.0], [0.0, 0.0, 46.08]], "symbols": "F Mg F F Mg F F Mg F F Mg F F Mg F F Mg F F Mg F F Mg F F Mg F F Mg F F Mg F F Mg F F Mg F F Mg F F Mg F F Mg F F Mg F F Mg F F Mg F F Mg F F Mg F F Mg F F Mg F F Mg F As Mn Mn As As Mn Mn As As Mn Mn As As Mn Mn As As Mn Mn As As Mn Mn As As Mn Mn As As Mn Mn As", "substrate_atoms": 72, "positions_from_the_learned_potential_A": [[-3.03, 6.22, 6.86], [-1.51, 6.82, 7.85], [-3.03, 7.89, 8.69], [-1.51, 5.54, 9.31], [-3.03, 4.59, 10.18], [-4.54, 3.66, 11.07], [-3.03, 5.96, 11.59], [-1.51, 6.88, 12.49], [-3.03, 7.78, 13.4], [-1.51, 5.49, 13.88], [-3.03, 4.59, 14.79], [-4.54, 3.68, 15.69], [-3.03, 5.97, 16.18], [-1.51, 6.88, 17.08], [-3.03, 7.78, 17.99], [-1.51, 5.49, 18.47], [-3.03, 4.59, 19.37], [-4.55, 3.67, 20.29], [-3.03, 5.93, 20.84], [-1.53, 6.89, 21.69], [-3.05, 7.83, 22.62], [-1.52, 5.64, 23.25], [-3.05, 4.51, 23.97], [-4.53, 3.82, 24.98], [-0.0, 1.64, 6.86], [-4.54, 6.82, 7.85], [-0.0, 3.31, 8.69], [-4.54, 5.54, 9.31], [-0.0, 0.0, 10.18], [1.51, 3.66, 11.07], [0.0, 1.37, 11.59], [1.51, 2.29, 12.49], [-0.0, 3.2, 13.4], [-4.54, 5.49, 13.88], [0.0, 0.0, 14.79], [1.51, 3.68, 15.69], [0.0, 1.39, 16.18], [1.51, 2.29, 17.08], [-0.0, 3.2, 17.99], [-4.54, 5.49, 18.47], [0.0, 0.0, 19.37], [1.52, 3.67, 20.29], [0.01, 1.36, 20.81], [-4.54, 6.88, 21.68], [0.02, 3.25, 22.54], [-4.55, 5.62, 23.23], [-3.03, 9.15, 24.07], [1.48, 4.18, 25.16], [-0.0, 6.22, 6.86], [-1.51, 2.24, 7.85], [-3.03, 3.31, 8.69], [1.51, 5.54, 9.31], [-0.0, 4.59, 10.18], [-1.51, 3.66, 11.07], [0.0, 5.96, 11.59], [-1.51, 2.29, 12.49], [-3.03, 3.2, 13.4], [1.51, 5.49, 13.88], [-0.0, 4.59, 14.79], [-1.51, 3.68, 15.69], [0.0, 5.97, 16.18], [-1.51, 2.29, 17.08], [-3.03, 3.2, 17.99], [1.51, 5.49, 18.47], [-0.0, 4.59, 19.37], [-1.51, 3.67, 20.27], [-0.02, 5.93, 20.82], [-1.51, 2.3, 21.66], [-3.04, 3.26, 22.52], [1.53, 5.58, 23.13], [0.02, 4.57, 23.96], [-1.5, 3.68, 24.73], [-1.53, 7.31, 39.22], [-3.8, 7.31, 38.13], [-5.32, 5.01, 38.13], [-0.02, 2.72, 37.04], [-3.05, 8.45, 35.95], [-2.29, 6.16, 34.86], [-3.8, 3.87, 34.86], [-4.56, 6.16, 33.77], [-1.53, 7.31, 32.68], [-3.8, 7.31, 31.59], [-5.32, 5.01, 31.59], [-0.02, 2.72, 30.5], [-3.05, 8.45, 29.41], [-2.29, 6.16, 28.32], [-3.8, 3.87, 28.32], [-4.56, 6.16, 27.23], [1.49, 5.01, 39.22], [-0.78, 5.01, 38.13], [-2.29, 2.72, 38.13], [-3.05, 5.01, 37.04], [-0.02, 6.16, 35.95], [0.74, 3.87, 34.86], [-0.78, 1.57, 34.86], [-1.53, 3.87, 33.77], [1.49, 5.01, 32.68], [-0.78, 5.01, 31.59], [-2.29, 2.72, 31.59], [-3.05, 5.01, 30.5], [-0.02, 6.16, 29.41], [0.74, 3.87, 28.32], [-0.78, 1.57, 28.32], [-1.53, 3.87, 27.23]], "relaxed_positions_A": [[-3.03, 6.22, 6.86], [-1.51, 6.82, 7.85], [-3.03, 7.89, 8.69], [-1.51, 5.54, 9.31], [-3.03, 4.59, 10.18], [-4.54, 3.66, 11.07], [-3.03, 5.96, 11.59], [-1.51, 6.88, 12.49], [-3.03, 7.78, 13.4], [-1.51, 5.49, 13.88], [-3.03, 4.59, 14.79], [-4.54, 3.68, 15.69], [-3.03, 5.97, 16.18], [-1.51, 6.88, 17.08], [-3.03, 7.78, 17.99], [-1.51, 5.49, 18.47], [-3.03, 4.59, 19.37], [-4.55, 3.66, 20.26], [-3.02, 5.94, 20.83], [-1.52, 6.89, 21.7], [-3.04, 7.84, 22.59], [-1.52, 5.64, 23.24], [-3.03, 4.49, 23.99], [-4.53, 3.78, 24.94], [-0.0, 1.64, 6.86], [-4.54, 6.82, 7.85], [-0.0, 3.31, 8.69], [-4.54, 5.54, 9.31], [-0.0, 0.0, 10.18], [1.51, 3.66, 11.07], [0.0, 1.37, 11.59], [1.51, 2.29, 12.49], [0.0, 3.2, 13.4], [-4.54, 5.49, 13.88], [0.0, 0.0, 14.79], [1.51, 3.68, 15.69], [0.0, 1.39, 16.18], [1.51, 2.29, 17.08], [0.0, 3.2, 17.99], [-4.54, 5.49, 18.47], [0.0, 0.0, 19.37], [1.52, 3.65, 20.26], [0.01, 1.36, 20.8], [-4.53, 6.88, 21.69], [0.03, 3.27, 22.52], [-4.54, 5.61, 23.22], [-3.02, 9.14, 24.06], [1.49, 4.12, 25.1], [-0.0, 6.22, 6.86], [-1.51, 2.24, 7.85], [-3.03, 3.31, 8.69], [1.51, 5.54, 9.31], [-0.0, 4.59, 10.18], [-1.51, 3.66, 11.07], [0.0, 5.96, 11.59], [-1.51, 2.29, 12.49], [-3.03, 3.2, 13.4], [1.51, 5.49, 13.88], [0.0, 4.59, 14.79], [-1.51, 3.68, 15.69], [0.0, 5.97, 16.18], [-1.51, 2.29, 17.08], [-3.03, 3.2, 17.99], [1.51, 5.49, 18.47], [0.0, 4.59, 19.37], [-1.51, 3.65, 20.25], [-0.01, 5.94, 20.81], [-1.51, 2.3, 21.68], [-3.03, 3.28, 22.49], [1.53, 5.58, 23.13], [0.01, 4.55, 23.97], [-1.49, 3.63, 24.71], [-1.56, 7.38, 39.28], [-3.83, 7.38, 38.19], [-5.34, 5.09, 38.19], [-0.05, 2.8, 37.1], [-3.07, 8.53, 36.01], [-2.32, 6.24, 34.92], [-3.83, 3.94, 34.92], [-4.59, 6.24, 33.84], [-1.56, 7.38, 32.75], [-3.82, 7.39, 31.66], [-5.35, 5.09, 31.66], [-0.04, 2.81, 30.65], [-3.07, 8.55, 29.43], [-2.38, 6.23, 28.48], [-3.81, 3.97, 28.46], [-4.6, 6.22, 27.33], [1.47, 5.09, 39.28], [-0.8, 5.09, 38.19], [-2.32, 2.8, 38.19], [-3.07, 5.09, 37.1], [-0.05, 6.24, 36.01], [0.71, 3.94, 34.92], [-0.8, 1.65, 34.92], [-1.56, 3.94, 33.84], [1.47, 5.09, 32.75], [-0.8, 5.1, 31.67], [-2.32, 2.79, 31.67], [-3.08, 5.09, 30.65], [-0.06, 6.23, 29.42], [0.7, 3.92, 28.44], [-0.77, 1.69, 28.47], [-1.56, 3.98, 27.45]], "largest_force_eV_per_A": 0.061}, "run_times": ["structure search with the learned potential PET-MAD and D3 (104 atoms): 137 s on 16 vCPUs (AMD EPYC).", "r²SCAN+rVV10 potentials and edges of a bulk crystal in our DFT code (6 atoms): 3 s on 16 vCPUs (AMD EPYC).", "HSE06 band edges of a bulk crystal in our DFT code (6 atoms): 5 s on 16 vCPUs (Intel Xeon).", "r²SCAN+rVV10 relaxation of a slab in our DFT code, 3 runs (32 to 104 atoms): 43 to 922 s each on 16 vCPUs (AMD EPYC, Intel Xeon).", "r²SCAN+rVV10 single point of a slab in our DFT code, 3 runs (32 to 104 atoms): 36 to 657 s each on 16 vCPUs (Intel Xeon)."]}